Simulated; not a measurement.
{"material": "F-43m GaN(110) on P4/nmm BaHI(001)", "family": "junctions of semiconductors and insulators", "design": {"substrate": "BaHI", "film": "GaN F-43m", "fit": 1}, "method": "One abrupt interface between two stoichiometric slabs in vacuum, at 0 K, with the film strained to the substrate. Indices are on the axes of each space group's standard setting. Each crystal was relaxed beforehand in r²SCAN+rVV10 in VASP. The learned potential PET-MAD ranked its faces and endings, and with D3 chose the arrangement, and but for magnetic metals and some other magnets set the film's thinning and inner displacements and each slab's far face, which DFT holds as they are. r²SCAN+rVV10 in our DFT code (PAW, 480 eV, dipole correction) relaxed up to 6 Å on each side of the interface, and the same atoms of each slab alone, for up to three pairs of endings. The values are those of the pair with the highest work of separation less the cost of its two cuts, which is the potential's less what the bare slabs gain in DFT. Band edges are those of the unstrained bulk crystals in HSE06, plus any spin–orbit shift from r²SCAN in VASP, lined up by the atoms' potentials in each slab's middle, and followed to the interface along any field there.", "check_against_measurements": {"summary": "The valence offsets were compared with published measurements on 103 pairs, whatever face was measured, and the conduction offsets on 40, many of them derived from measured gaps. They were 0.91 and 0.93 eV off (root mean square). Half of the valence offsets were within 0.38 eV, but 19 missed by over 1 eV, and the worst by 3.9 eV. Sorted afterwards, those with a face that is said to be made neutral by a partly filled plane, or with a warning of a field, did no better than predicting no change, and those with a gap of over 6 eV were about 1.2 eV off. The work and the dipole are unchecked. About a fifth of the library was added after this comparison: most of its magnets, ordered alloys and semimetals, every crystal of over 24 atoms, and those with Pr, Nd or a noble gas.", "properties": {"valence offset": {"bar": "missed, with a mean error in a change of 0.92 eV, against a bar of 0.35 and 1.76 for predicting no change", "least_change_taken_as_resolved": "0.95 eV"}, "conduction offset": {"bar": "missed, with a mean error in a change of 0.70 eV, against a bar of 0.35 and 1.42 for predicting no change", "least_change_taken_as_resolved": "0.95 eV"}}}, "known_limit": "Our DFT code often warns that a k-mesh, which is shifted off Γ, lacks the crystal's symmetry. For 107 bulk crystals with that warning, the HSE06 gaps were within 0.1 eV of VASP's. Its effect on the slabs is untested.", "warnings": ["Nothing tests how far the two crystals would react in time, or whether this interface could be grown. Other faces, endings or oxygen contents can give very different values."], "substrate": {"formula": "BaHI", "space_group": "P4/nmm", "lattice_lengths_A": [4.715, 4.715, 7.7], "face": "(001)", "cells_in_the_ending": 1, "outer_planes_before_relaxing": "I, Ba at 1.3 Å, H₂ at 2.6 Å", "on_the_relaxed_bare_face": "each element's outermost atom lies at a depth of 0.0 Å for I, 1.4 Å for Ba and 2.7 Å for H", "hse06_gap_eV": 3.49, "r2scan_rvv10_gap_without_spin_orbit_coupling_eV": 3.06, "spin_orbit_coupling_included": true, "bare_ionisation_energy_eV": 6.1, "bare_electron_affinity_eV": 2.6}, "film": {"formula": "GaN", "space_group": "F-43m", "lattice_lengths_A": [4.497, 4.497, 4.497], "face": "(110)", "cells_in_the_ending": 1, "outer_planes_before_relaxing": "GaN, GaN at 1.6 Å", "on_the_relaxed_bare_face": "each element's outermost atom lies at a depth of 0.0 Å for N and 0.2 Å for Ga", "note": "The lattice lengths are the unstrained crystal's, and the bare levels the strained film's.", "hse06_gap_eV": 3.0, "r2scan_rvv10_gap_without_spin_orbit_coupling_eV": 2.14, "spin_orbit_coupling_included": true, "bare_ionisation_energy_eV": 6.73, "bare_electron_affinity_eV": 3.73}, "fit": "3 cells of GaN(110) on 2 of BaHI(001), with [001] along [100], in 44.5 Å² and 108 atoms; the film is strained by +4.9% and −1.1% in the plane and −1.5% along its normal", "values": {"valence_offset_eV": -0.15, "conduction_offset_eV": -0.64, "work_of_separation_J_per_m2": 0.62, "shortest_distance_across_A": 2.78, "interface_dipole_eV": 0.48, "alignment": "staggered (type II), with the lower conduction edge in GaN and the higher valence edge in BaHI"}, "standard_errors": {}, "definitions": {"valence_offset_eV": "The film's valence edge less the substrate's.", "conduction_offset_eV": "The film's conduction edge less the substrate's.", "work_of_separation_J_per_m2": "The energy to part the interface into two relaxed slabs, with the film still strained.", "shortest_distance_across_A": "The shortest distance between an atom of the substrate and one of the film.", "interface_dipole_eV": "How far joining raises the film's levels against the substrate's, from where a common vacuum level puts them."}, "search": ["the learned potential PET-MAD, with D3's dispersion, relaxed 32 placings, and has a work of separation of 0.64 J/m² for this one", "BaHI ends, before relaxing and in one cell of its face, in I, Ba at 1.3 Å, H₂ at 2.6 Å", "GaN ends, before relaxing and in one cell of its face, in GaN, GaN at 1.6 Å"], "other_endings": [], "bonding": "shortest distance across 2.78 Å (Ga–I, the film's atom first); contacts within 1.17 times their covalent radii and 0.7 Å of both atoms' shortest: Ga–I 4.5 per nm² at 2.78 Å, N–Ba 2.2 per nm² at 3.26 Å, Ga–Ba 2.2 per nm² at 3.67 Å", "structure": {"cell_A": [[4.715, 0.0, 0.0], [0.0, 9.429, 0.0], [0.0, 0.0, 53.76]], "symbols": "I Ba H H Ba I I Ba H H Ba I I Ba H H Ba I I Ba H H Ba I I Ba H H Ba I I Ba H H Ba I Ga N Ga N Ga N Ga N Ga N Ga N Ga N Ga N Ga N Ga N Ga N Ga N Ga N Ga N Ga N Ga N Ga N Ga N Ga N Ga N Ga N Ga N Ga N Ga N Ga N Ga N Ga N Ga N Ga N Ga N Ga N Ga N Ga N Ga N Ga N Ga N", "substrate_atoms": 36, "positions_from_the_learned_potential_A": [[2.36, 0.0, 6.96], [4.71, 2.36, 8.37], [0.0, 9.43, 9.67], [2.35, 2.35, 9.67], [2.35, 0.0, 10.99], [0.0, 2.36, 12.26], [2.36, 0.0, 14.7], [0.0, 2.36, 16.0], [0.0, 0.0, 17.33], [2.36, 2.36, 17.33], [2.36, 0.0, 18.66], [0.0, 2.36, 19.96], [2.36, 0.0, 22.4], [0.0, 2.39, 23.73], [4.69, 0.0, 24.94], [2.36, 2.41, 25.04], [2.33, 0.01, 26.31], [4.65, 2.23, 27.42], [2.36, 4.71, 6.96], [4.71, 7.07, 8.37], [0.0, 4.71, 9.67], [2.35, 7.07, 9.67], [2.35, 4.72, 10.99], [0.0, 7.07, 12.26], [2.36, 4.71, 14.7], [0.0, 7.07, 16.0], [0.0, 4.71, 17.33], [2.36, 7.07, 17.33], [2.36, 4.71, 18.66], [0.0, 7.07, 19.96], [2.36, 4.71, 22.4], [0.0, 7.05, 23.73], [4.7, 4.72, 25.18], [2.36, 7.02, 25.04], [2.36, 4.72, 26.66], [4.65, 7.22, 27.42], [3.67, 0.01, 46.57], [4.59, 1.58, 46.8], [1.1, 7.87, 45.31], [2.25, 0.01, 45.26], [3.45, 0.01, 43.66], [4.63, 7.87, 43.69], [1.09, 7.87, 42.13], [2.26, 0.01, 42.13], [3.44, 0.01, 40.56], [4.62, 7.87, 40.56], [1.09, 1.58, 39.0], [2.26, 0.01, 39.0], [3.44, 0.01, 37.43], [4.62, 1.59, 37.43], [1.09, 7.87, 35.87], [2.26, 0.01, 35.87], [3.44, 0.01, 34.29], [4.62, 7.87, 34.3], [1.09, 7.88, 32.75], [2.27, 0.01, 32.7], [3.45, 0.01, 31.07], [4.62, 7.87, 31.15], [1.26, 7.85, 29.78], [2.23, 0.01, 29.52], [3.67, 3.15, 46.57], [4.59, 4.72, 46.8], [1.1, 1.58, 45.31], [2.25, 3.16, 45.26], [3.45, 3.16, 43.66], [4.63, 1.58, 43.69], [1.09, 1.58, 42.13], [2.26, 3.16, 42.13], [3.44, 3.16, 40.56], [4.62, 1.59, 40.56], [1.09, 4.73, 39.0], [2.26, 3.16, 39.0], [3.44, 3.16, 37.43], [4.62, 4.73, 37.43], [1.09, 1.58, 35.87], [2.26, 3.16, 35.87], [3.44, 3.15, 34.31], [4.62, 1.58, 34.3], [1.09, 1.58, 32.75], [2.26, 3.15, 32.75], [3.46, 3.14, 31.16], [4.62, 1.58, 31.15], [1.26, 1.6, 29.77], [2.25, 3.19, 29.66], [3.67, 6.3, 46.57], [4.59, 7.87, 46.8], [1.1, 4.73, 45.31], [2.25, 6.3, 45.26], [3.45, 6.3, 43.66], [4.63, 4.73, 43.69], [1.09, 4.73, 42.13], [2.26, 6.3, 42.13], [3.44, 6.3, 40.56], [4.62, 4.73, 40.56], [1.09, 7.87, 39.0], [2.26, 6.3, 39.0], [3.44, 6.3, 37.43], [4.62, 7.87, 37.43], [1.09, 4.73, 35.87], [2.26, 6.3, 35.87], [3.44, 6.31, 34.32], [4.61, 4.73, 34.33], [1.1, 4.73, 32.83], [2.26, 6.3, 32.75], [3.46, 6.31, 31.16], [4.59, 4.72, 31.25], [1.29, 4.72, 30.02], [2.25, 6.26, 29.66]], "relaxed_positions_A": [[2.36, 0.0, 6.96], [4.71, 2.36, 8.37], [0.0, 9.43, 9.67], [2.35, 2.35, 9.67], [2.35, 0.0, 10.99], [0.0, 2.36, 12.26], [2.36, 0.0, 14.7], [0.0, 2.36, 16.0], [0.0, 0.0, 17.33], [2.36, 2.36, 17.33], [2.36, 0.0, 18.66], [0.0, 2.36, 19.96], [2.36, 0.0, 22.4], [0.0, 2.38, 23.67], [4.69, 0.0, 24.97], [2.37, 2.41, 25.03], [2.33, 0.0, 26.3], [4.65, 2.26, 27.44], [2.36, 4.71, 6.96], [4.71, 7.07, 8.37], [0.0, 4.71, 9.67], [2.35, 7.07, 9.67], [2.35, 4.72, 10.99], [0.0, 7.07, 12.26], [2.36, 4.71, 14.7], [0.0, 7.07, 16.0], [0.0, 4.71, 17.33], [2.36, 7.07, 17.33], [2.36, 4.71, 18.66], [0.0, 7.07, 19.96], [2.36, 4.71, 22.4], [0.0, 7.06, 23.67], [4.7, 4.72, 25.13], [2.37, 7.02, 25.03], [2.35, 4.72, 26.5], [4.65, 7.17, 27.45], [3.67, 0.01, 46.6], [4.59, 1.58, 46.84], [1.11, 7.87, 45.34], [2.25, 0.01, 45.3], [3.46, 0.01, 43.7], [4.63, 7.87, 43.73], [1.09, 7.87, 42.16], [2.26, 0.01, 42.16], [3.45, 0.01, 40.6], [4.62, 7.87, 40.6], [1.09, 1.58, 39.03], [2.26, 0.01, 39.03], [3.45, 0.01, 37.47], [4.62, 1.58, 37.47], [1.09, 7.87, 35.9], [2.26, 0.01, 35.9], [3.44, 0.01, 34.32], [4.62, 7.87, 34.34], [1.09, 7.88, 32.78], [2.27, 0.01, 32.74], [3.44, 0.01, 31.1], [4.61, 7.87, 31.19], [1.26, 7.85, 29.8], [2.23, 0.01, 29.56], [3.67, 3.15, 46.6], [4.59, 4.72, 46.84], [1.11, 1.58, 45.34], [2.25, 3.15, 45.3], [3.46, 3.15, 43.7], [4.63, 1.58, 43.73], [1.09, 1.58, 42.16], [2.26, 3.15, 42.16], [3.45, 3.15, 40.6], [4.62, 1.58, 40.6], [1.09, 4.72, 39.03], [2.26, 3.15, 39.03], [3.45, 3.15, 37.47], [4.62, 4.72, 37.47], [1.09, 1.58, 35.9], [2.26, 3.15, 35.9], [3.45, 3.14, 34.34], [4.62, 1.58, 34.34], [1.09, 1.57, 32.78], [2.27, 3.15, 32.79], [3.46, 3.14, 31.19], [4.61, 1.57, 31.19], [1.26, 1.6, 29.8], [2.26, 3.19, 29.7], [3.67, 6.29, 46.6], [4.59, 7.86, 46.84], [1.11, 4.72, 45.34], [2.25, 6.3, 45.3], [3.46, 6.3, 43.7], [4.63, 4.72, 43.73], [1.09, 4.72, 42.16], [2.26, 6.3, 42.16], [3.45, 6.3, 40.6], [4.62, 4.72, 40.6], [1.09, 7.87, 39.03], [2.26, 6.3, 39.03], [3.45, 6.3, 37.47], [4.62, 7.87, 37.47], [1.09, 4.72, 35.9], [2.26, 6.3, 35.9], [3.45, 6.3, 34.34], [4.61, 4.72, 34.36], [1.1, 4.72, 32.84], [2.27, 6.3, 32.79], [3.46, 6.3, 31.19], [4.6, 4.72, 31.27], [1.3, 4.72, 30.02], [2.26, 6.26, 29.7]], "largest_force_eV_per_A": 0.057}, "run_times": ["structure search with the learned potential PET-MAD and D3 (108 atoms): 174 s on 16 vCPUs (AMD EPYC).", "r²SCAN+rVV10 potentials and edges of a bulk crystal in our DFT code, 2 runs (2 to 6 atoms): 5 to 6 s each on 16 vCPUs (AMD EPYC, Intel Xeon).", "HSE06 band edges of a bulk crystal in our DFT code, 2 runs (2 to 6 atoms): 4 to 8 s each on 16 vCPUs (AMD EPYC).", "r²SCAN+rVV10 relaxation of a slab in our DFT code, 3 runs (36 to 108 atoms): 28 to 228 s each on 16 vCPUs (AMD EPYC).", "r²SCAN+rVV10 single point of a slab in our DFT code, 3 runs (36 to 108 atoms): 12 to 129 s each on 16 vCPUs (AMD EPYC, Intel Xeon)."]}